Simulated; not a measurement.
{"material": "4H SiC(0001)A on Fddd Ag₂SeO₄(001)", "family": "junctions of semiconductors and insulators", "design": {"substrate": "Ag2SeO4", "film": "SiC 4H", "fit": 1}, "method": "One abrupt interface between two stoichiometric slabs in vacuum, at 0 K, with the film strained to the substrate. Indices are on the axes of each space group's standard setting. Each crystal was relaxed beforehand in r²SCAN+rVV10 in VASP. The learned potential PET-MAD ranked its faces and endings, and with D3 chose the arrangement, and but for magnetic metals and some other magnets set the film's thinning and inner displacements and each slab's far face, which DFT holds as they are. r²SCAN+rVV10 in our DFT code (PAW, 480 eV, dipole correction) relaxed up to 6 Å on each side of the interface, and the same atoms of each slab alone, for up to three pairs of endings. The values are those of the pair whose joined cell has the lowest energy in that DFT, once their unlike far faces are allowed for. The joined cells have the same atoms, and what one far face costs more than another is taken from single points of the same method, on slabs as wide as one repeat of the ending, which have those far faces, as the potential relaxed them, under the same top. Band edges are those of the unstrained bulk crystals in HSE06, plus any spin–orbit shift, lined up by the atoms' potentials in each slab's middle, and followed to the interface along any field there. The spin–orbit shifts of Ag₂SeO₄ are from r²SCAN in VASP.", "check_against_measurements": {"summary": "The valence offsets were compared with published measurements on 103 pairs, whatever face was measured, and the conduction offsets on 40, many of them derived from measured gaps. They were 0.91 and 0.93 eV off (root mean square). Half of the valence offsets were within 0.38 eV, but 19 missed by over 1 eV, and the worst by 3.9 eV. Sorted afterwards, those with a face that is said to be made neutral by a partly filled plane, or with a warning of a field, did no better than predicting no change, and those with a gap of over 6 eV were about 1.2 eV off. The work and the dipole are unchecked. About a fifth of the library was added after this comparison: most of its magnets, ordered alloys and semimetals, every crystal of over 24 atoms, and those with Pr, Nd or a noble gas.", "properties": {"valence offset": {"bar": "missed, with a mean error in a change of 0.92 eV, against a bar of 0.35 and 1.76 for predicting no change", "least_change_taken_as_resolved": "0.95 eV"}, "conduction offset": {"bar": "missed, with a mean error in a change of 0.70 eV, against a bar of 0.35 and 1.42 for predicting no change", "least_change_taken_as_resolved": "0.95 eV"}}}, "known_limit": "Our DFT code often warns that a k-mesh, which is shifted off Γ, lacks the crystal's symmetry. For 107 bulk crystals with that warning, the HSE06 gaps were within 0.1 eV of VASP's. Its effect on the slabs is untested.", "warnings": ["Nothing tests how far the two crystals would react in time, or whether this interface could be grown. Other faces, endings or oxygen contents can give very different values."], "caution": "Some of these results are doubtful; see the notes after them.", "substrate": {"formula": "Ag2SeO4", "space_group": "Fddd", "lattice_lengths_A": [5.957, 10.39, 12.924], "face": "(001)", "cells_in_the_ending": 1, "outer_planes_before_relaxing": "O₂, Ag₂Se at 1.0 Å, O₂ at 1.9 Å", "on_the_relaxed_bare_face": "each element's outermost atom lies at a depth of 0.0 Å for O, 0.9 Å for Se and 1.0 Å for Ag", "hse06_gap_eV": 2.03, "r2scan_rvv10_gap_without_spin_orbit_coupling_eV": 0.72, "spin_orbit_coupling_included": true, "bare_ionisation_energy_eV": 7.26, "bare_electron_affinity_eV": 5.22}, "film": {"formula": "SiC", "space_group": "P6_3mc (4H)", "lattice_lengths_A": [3.074, 3.074, 10.063], "face": "(0001)A", "cells_in_the_ending": 4, "outer_planes_before_relaxing": "C, Si₄ at 1.9 Å, C₄ at 2.5 Å", "on_the_relaxed_bare_face": "each element's outermost atom lies at a depth of 0.0 Å for C and 1.1 Å for Si", "note": "The lattice lengths are the unstrained crystal's, and the bare levels the strained film's.", "hse06_gap_eV": 3.14, "r2scan_rvv10_gap_without_spin_orbit_coupling_eV": 2.57, "spin_orbit_coupling_included": false, "bare_ionisation_energy_eV": null, "bare_electron_affinity_eV": null}, "fit": "4 cells of SiC(0001)A on 1 of Ag₂SeO₄(001), with [2-1-10] along [100], in 30.9 Å² and 129 atoms; the film is strained by −2.4% and −3.1% in the plane and +0.7% along its normal", "values": {"valence_offset_eV": 0.45, "conduction_offset_eV": 1.56, "work_of_separation_J_per_m2": 3.73, "shortest_distance_across_A": 1.42, "interface_dipole_eV": null, "alignment": "staggered (type II), with the lower conduction edge in Ag₂SeO₄ and the higher valence edge in SiC"}, "standard_errors": {"valence_offset_eV": 0.22, "conduction_offset_eV": 0.22, "interface_dipole_eV": null, "shortest_distance_across_A": 0.1}, "definitions": {"valence_offset_eV": "The film's valence edge less the substrate's.", "conduction_offset_eV": "The film's conduction edge less the substrate's.", "work_of_separation_J_per_m2": "The energy to part the interface into two relaxed slabs, with the film still strained.", "shortest_distance_across_A": "The shortest distance between an atom of the substrate and one of the film.", "interface_dipole_eV": "How far joining raises the film's levels against the substrate's, from where a common vacuum level puts them.", "standard_errors": "Rough allowances for tied endings, a field in a slab, charge in r²SCAN's bands or a semimetal's gap on the k-mesh. They aren't statistical, and leave out the method's own error."}, "search": ["the learned potential PET-MAD, with D3's dispersion, relaxed 30 placings of 3 pairs of endings, and has a work of separation of 3.75 J/m² for this one", "Ag₂SeO₄ ends, before relaxing and in one cell of its face, in O₂, Ag₂Se at 1.0 Å, O₂ at 1.9 Å", "SiC(0001)A is made neutral by a partly filled outer plane, and ends, before relaxing and in 4 cells of its face, in C, Si₄ at 1.9 Å, C₄ at 2.5 Å"], "other_endings": null, "bonding": "shortest distance across 1.42 Å (C–O, the film's atom first); contacts within 1.17 times their covalent radii and 0.7 Å of both atoms' shortest: C–O 3.2 per nm² at 1.42 Å, Si–O 6.5 per nm² at 1.61–1.70 Å, C–Ag 3.2 per nm² at 2.10 Å, Si–Ag 3.2 per nm² at 2.55 Å", "structure": {"cell_A": [[5.957, 0.0, 0.0], [-2.979, 5.195, 0.0], [0.0, 0.0, 60.48]], "symbols": "O O Ag Ag Se O O O O Ag Ag Se O O O O Ag Ag Se O O O O Ag Ag Se O O O O Ag Ag Se O O O O Ag Ag Se O O O O Ag Ag Se O O C C C Si Si Si Si C C C C Si Si Si Si C C C C Si Si Si Si C C C C Si Si Si Si C C C C Si Si Si Si C C C C Si Si Si Si C C C C Si Si Si Si C C C C Si Si Si Si C C C C Si Si Si Si C C C C Si Si Si Si C", "substrate_atoms": 49, "positions_from_the_learned_potential_A": [[2.04, 4.18, 6.95], [0.94, 1.03, 6.95], [0.07, 3.35, 7.94], [2.9, 1.87, 7.95], [-0.0, 0.01, 7.85], [4.98, 0.99, 8.79], [-2.0, 4.22, 8.79], [2.43, 1.61, 10.28], [0.54, 3.59, 10.28], [-1.54, 4.46, 11.14], [4.52, 0.74, 11.14], [1.49, 2.6, 11.22], [2.43, 3.59, 12.16], [0.55, 1.6, 12.16], [-0.94, 4.2, 13.48], [3.91, 0.99, 13.48], [2.98, 3.3, 14.43], [0.0, 1.89, 14.43], [2.98, 0.0, 14.43], [2.04, 0.99, 15.39], [0.94, 4.2, 15.39], [-0.55, 1.6, 16.71], [3.53, 3.59, 16.71], [1.49, 4.49, 17.67], [1.49, 0.7, 17.67], [-1.49, 2.6, 17.67], [-0.55, 3.59, 18.62], [3.53, 1.6, 18.62], [2.04, 4.2, 19.94], [0.94, 0.99, 19.94], [-0.0, 3.3, 20.9], [2.98, 1.89, 20.9], [0.0, 0.0, 20.9], [5.02, 0.99, 21.85], [-2.04, 4.2, 21.85], [2.43, 1.6, 23.17], [0.55, 3.59, 23.17], [-1.63, 4.33, 24.13], [4.33, 0.64, 24.08], [1.42, 2.52, 24.12], [2.26, 3.45, 25.23], [0.42, 1.41, 24.87], [-0.65, 3.67, 26.18], [3.16, 0.94, 26.3], [3.33, 2.76, 27.66], [-0.03, 1.06, 27.07], [0.41, 4.62, 27.0], [-1.11, 5.11, 28.67], [0.82, 2.59, 28.58], [2.36, 1.71, 53.53], [0.88, 4.29, 53.52], [-2.12, 4.29, 53.53], [3.79, 0.79, 53.0], [0.95, 0.78, 52.99], [-0.62, 3.51, 53.0], [2.36, 3.42, 53.1], [3.87, 0.83, 51.08], [0.86, 0.83, 51.08], [-0.61, 3.4, 51.08], [2.37, 3.42, 51.09], [3.84, 2.55, 50.45], [0.89, 2.55, 50.45], [-0.61, 5.14, 50.46], [2.37, 5.13, 50.45], [3.86, 2.55, 48.56], [0.88, 2.55, 48.56], [-0.61, 5.14, 48.56], [2.37, 5.14, 48.56], [3.86, 0.82, 47.91], [0.88, 0.82, 47.91], [-0.61, 3.42, 47.91], [2.37, 3.42, 47.91], [3.86, 0.82, 46.04], [0.88, 0.82, 46.04], [-0.61, 3.42, 46.04], [2.37, 3.42, 46.04], [-0.61, 1.69, 45.38], [2.37, 1.69, 45.38], [0.88, 4.29, 45.38], [-2.1, 4.29, 45.38], [-0.61, 1.69, 43.5], [2.37, 1.69, 43.5], [0.88, 4.29, 43.5], [-2.1, 4.29, 43.5], [3.86, 0.82, 42.85], [0.88, 0.82, 42.85], [-0.61, 3.42, 42.85], [2.37, 3.42, 42.85], [3.86, 0.82, 40.97], [0.88, 0.82, 40.97], [-0.61, 3.42, 40.97], [2.37, 3.42, 40.97], [3.86, 2.55, 40.32], [0.88, 2.55, 40.32], [-0.61, 5.15, 40.32], [2.37, 5.15, 40.32], [3.86, 2.55, 38.43], [0.88, 2.55, 38.43], [-0.61, 5.14, 38.43], [2.37, 5.14, 38.43], [3.86, 0.82, 37.78], [0.88, 0.82, 37.78], [-0.61, 3.42, 37.78], [2.37, 3.42, 37.78], [3.86, 0.82, 35.91], [0.88, 0.82, 35.91], [-0.61, 3.42, 35.91], [2.37, 3.42, 35.91], [-0.61, 1.69, 35.25], [2.37, 1.69, 35.25], [0.88, 4.29, 35.25], [-2.1, 4.29, 35.25], [-0.62, 1.69, 33.37], [2.39, 1.68, 33.37], [0.87, 4.29, 33.35], [-2.11, 4.29, 33.38], [3.87, 0.82, 32.67], [0.88, 0.83, 32.76], [-0.63, 3.42, 32.73], [2.36, 3.41, 32.74], [3.92, 0.79, 30.66], [0.9, 0.86, 30.94], [-0.64, 3.42, 30.85], [2.34, 3.39, 30.89], [3.82, 2.6, 30.14], [0.85, 2.56, 30.18], [-0.64, 5.15, 30.29], [2.53, 5.07, 30.18], [-2.5, 4.7, 28.52]], "relaxed_positions_A": [[2.04, 4.18, 6.95], [0.94, 1.03, 6.95], [0.07, 3.35, 7.94], [2.9, 1.87, 7.95], [-0.0, 0.01, 7.85], [4.98, 0.99, 8.79], [-2.0, 4.22, 8.79], [2.43, 1.61, 10.28], [0.54, 3.59, 10.28], [-1.54, 4.46, 11.14], [4.52, 0.74, 11.14], [1.49, 2.6, 11.22], [2.43, 3.59, 12.16], [0.55, 1.6, 12.16], [-0.94, 4.2, 13.48], [3.91, 0.99, 13.48], [2.98, 3.3, 14.43], [0.0, 1.89, 14.43], [2.98, 0.0, 14.43], [2.04, 0.99, 15.39], [0.94, 4.2, 15.39], [-0.55, 1.6, 16.71], [3.53, 3.59, 16.71], [1.49, 4.49, 17.67], [1.49, 0.7, 17.67], [-1.49, 2.6, 17.67], [-0.55, 3.59, 18.62], [3.53, 1.6, 18.62], [2.04, 4.2, 19.94], [0.94, 0.99, 19.94], [0.0, 3.3, 20.9], [2.98, 1.89, 20.9], [0.0, 0.0, 20.9], [5.02, 0.99, 21.85], [-2.04, 4.2, 21.85], [2.43, 1.6, 23.17], [0.55, 3.59, 23.17], [-1.63, 4.35, 24.17], [4.31, 0.64, 24.13], [1.41, 2.52, 24.11], [2.27, 3.44, 25.2], [0.41, 1.42, 24.86], [-0.63, 3.67, 26.18], [3.11, 0.96, 26.32], [3.35, 2.75, 27.63], [-0.01, 0.99, 27.09], [0.41, 4.64, 27.01], [-1.11, 5.06, 28.67], [0.84, 2.61, 28.57], [2.37, 1.7, 53.54], [0.89, 4.29, 53.53], [-2.11, 4.28, 53.54], [3.79, 0.79, 53.01], [0.96, 0.78, 53.0], [-0.61, 3.5, 53.01], [2.37, 3.42, 53.11], [3.88, 0.83, 51.09], [0.87, 0.83, 51.09], [-0.61, 3.39, 51.09], [2.37, 3.41, 51.1], [3.85, 2.55, 50.46], [0.9, 2.55, 50.46], [-0.6, 5.14, 50.47], [2.37, 5.13, 50.46], [3.86, 2.54, 48.58], [0.88, 2.54, 48.58], [-0.6, 5.14, 48.58], [2.37, 5.14, 48.58], [3.86, 0.81, 47.92], [0.89, 0.81, 47.92], [-0.6, 3.41, 47.92], [2.37, 3.41, 47.92], [3.86, 0.82, 46.05], [0.88, 0.82, 46.05], [-0.6, 3.41, 46.05], [2.37, 3.41, 46.05], [-0.6, 1.69, 45.39], [2.37, 1.69, 45.39], [0.89, 4.28, 45.39], [-2.09, 4.28, 45.39], [-0.6, 1.69, 43.51], [2.37, 1.69, 43.51], [0.88, 4.29, 43.51], [-2.09, 4.29, 43.51], [3.86, 0.82, 42.86], [0.88, 0.82, 42.86], [-0.6, 3.42, 42.86], [2.37, 3.42, 42.86], [3.86, 0.82, 40.98], [0.89, 0.82, 40.98], [-0.6, 3.41, 40.98], [2.37, 3.41, 40.98], [3.86, 2.54, 40.33], [0.89, 2.54, 40.33], [-0.6, 5.14, 40.33], [2.37, 5.14, 40.33], [3.86, 2.54, 38.44], [0.88, 2.54, 38.44], [-0.6, 5.14, 38.44], [2.37, 5.14, 38.44], [3.86, 0.81, 37.79], [0.89, 0.81, 37.79], [-0.6, 3.41, 37.79], [2.37, 3.41, 37.79], [3.86, 0.82, 35.92], [0.88, 0.82, 35.92], [-0.6, 3.41, 35.92], [2.37, 3.41, 35.92], [-0.6, 1.69, 35.26], [2.37, 1.69, 35.26], [0.89, 4.28, 35.26], [-2.09, 4.28, 35.26], [-0.61, 1.69, 33.38], [2.4, 1.68, 33.38], [0.88, 4.29, 33.36], [-2.1, 4.29, 33.39], [3.88, 0.81, 32.68], [0.89, 0.83, 32.76], [-0.62, 3.41, 32.73], [2.37, 3.41, 32.74], [3.93, 0.8, 30.65], [0.91, 0.86, 30.93], [-0.63, 3.41, 30.86], [2.35, 3.39, 30.9], [3.83, 2.6, 30.14], [0.87, 2.56, 30.18], [-0.63, 5.14, 30.3], [2.54, 5.07, 30.18], [-2.45, 4.63, 28.53]], "largest_force_eV_per_A": 0.042}, "notes_on_the_results": {"warnings": ["The slab of SiC carries a field, by which its levels are put 0.38 eV lower at the interface than in its middle. The values are less sure for that.", "Alone, the slab of SiC has states deep in its gap, as a face that isn't fully reconstructed does. Its bare levels, the dipole and the work may therefore be far from a real surface's, and so may the line-up where the crystals hardly bond.", "The joined cell has next to no gap in r²SCAN, so the offsets depend on how the states there are filled.", "The joined cell has rearranged, moving an atom of O in Ag₂SeO₄ by 1.6 Å and an atom of C in SiC by 1.3 Å, and another search could end elsewhere.", "The crystals have begun to react or mix, and the values include that. These atoms have lost at least half of their shortest bonds to their own crystal, and are bonded to the other: 1 O of Ag₂SeO₄ (from Se to C) and 1 O of Ag₂SeO₄ (from Se to Si).", "Alone, the slab of SiC has rearranged, moving an atom of C by 1.8 Å. Its bare levels are that slab's, and the work is measured against it.", "The comparison with measurements ranked the pairs of endings by their works of separation less the learned potential's costs of cutting their faces, and wasn't repeated with this ranking.", "Another pair of endings ties with the first in this ranking, so its values could have come first."], "why_null": "Values of bare_ionisation_energy_eV, bare_electron_affinity_eV, interface_dipole_eV and other_endings that aren't known to be sound are left out."}, "run_times": ["structure search with the learned potential PET-MAD and D3 (129 atoms): 458 s on 16 vCPUs (AMD EPYC).", "r²SCAN+rVV10 potentials and edges of a bulk crystal in our DFT code, 2 runs (8 to 14 atoms): 7 to 9 s each on 16 vCPUs (AMD EPYC).", "HSE06 band edges of a bulk crystal in our DFT code, 2 runs (8 to 14 atoms): 6 to 20 s each on 16 vCPUs (AMD EPYC).", "r²SCAN+rVV10 relaxation of a slab in our DFT code, 7 runs (49 to 129 atoms): 60 to 908 s each on 16 vCPUs (AMD EPYC, Intel Xeon).", "r²SCAN+rVV10 single point of a slab in our DFT code, 7 runs (49 to 129 atoms): 34 to 244 s each on 16 vCPUs (AMD EPYC, Intel Xeon).", "r²SCAN+rVV10 single points of two or three slabs that differ in their far faces, for the ranking, in our DFT code, 2 runs (80 to 112 atoms): 105 to 229 s each on 16 vCPUs (Intel Xeon).", "HSE06 band edges of Ag₂SeO₄, at listed points and over the zone, in our DFT code (14 atoms): 23 s on 16 vCPUs (AMD EPYC).", "HSE06 band edges of SiC, at listed points and over the zone, in our DFT code (8 atoms): 7 s on 16 vCPUs (AMD EPYC)."]}